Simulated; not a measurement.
{"formula": "Na3TcO5", "space_group": "P3_121", "property": "band gap", "method": {"name": "HSE06, without phonons or spin–orbit coupling, but for the values that name the coupling", "program": "dft", "known_error": "In our tests on 25 oxides of early transition metals to which it gave 2 to 4 eV, HSE06 missed the measured gap, mostly an edge of absorption, by 0.4 eV on average, and was usually too wide."}, "notes": ["HSE06's band edges were sought on its k-mesh, at points where the ground state's bands lie at or near their edges, and where its own levels pointed to a narrower gap. So a place that symmetry doesn't fix is usually taken from those bands, and is only rough.", "Coordinates of k are in the reciprocal axes of the conventional cell."], "structure": {"cell": {"a": 5.473, "c": 13.531}, "sites": [["Na", "3a", 0.2753, 0, "1/3"], ["Na", "6c", 0.0779, 0.3781, 0.9176], ["Tc", "3b", 0.3791, 0, "5/6"], ["O", "3b", 0.7012, 0, "5/6"], ["O", "6c", 0.1649, 0.6625, 0.7705], ["O", "6c", 0.1639, 0.8361, 0.9407]], "relaxed_in": "r²SCAN", "starting_structure": "a guess, made by putting other elements into another crystal's structure, and relaxing or resizing it with learned potentials"}, "values": {"band_gap_eV": 3.04, "gap_type": "indirect, but nearly direct", "valence_top_at": "near k = (0.03, 0.25, 0.44)", "conduction_bottom_at": "M", "least_direct_gap_eV": 3.06, "least_direct_gap_at": "L", "band_gap_with_spin_orbit_eV": 3.03}, "ground_state": {"method": "r²SCAN", "program": "dft", "energy_above_hull_meV_per_atom": 0, "band_gap_eV": 1.98, "magnetic_order": "none"}, "notes_on_the_results": {"notes": ["The gap with spin–orbit coupling is HSE06's, less the 0.01 eV that the coupling takes from the gap in r²SCAN on this structure."]}, "run_times": {"this_property": ["HSE06 single point with band energies (27 atoms, 36 k-points, bands at 4 k-points): 1.7 min on 16 vCPUs (Intel Xeon).", "r²SCAN+SOC single point with band energies (27 atoms, 36 k-points, with a search for the band edges over many further k-points): 1.9 min on 16 vCPUs (Intel Xeon).", "Together these used 57 vCPU-minutes.", "Of these, the runs added for a study of the band edges with spin–orbit coupling (methods run: r²SCAN+SOC) used 30 vCPU-minutes.", "A calculation may also rest on runs that weren't added for it."]}}